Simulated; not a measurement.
{"formula": "EuAlB3O7", "space_group": "Cmme", "property": "magnetic ground state among collinear orders", "method": {"name": "r²SCAN", "program": "dft", "known_error": "On compounds whose moments are Eu's in our tests, it told rightly whether a magnet has a net moment or is an antiferromagnet in 40 of 65, gave a net moment to 25 of the 51 antiferromagnets, and gave moments to all 6 that have no magnetic order. Its competing phases and elements may have used any of our builds. Put on one zero, their energies agreed within 0.13 meV per atom in nine of ten, but about one magnetic run in fifty ended in another state."}, "notes": ["The moments are spins alone, and a site's is that within a sphere whose radius is about 0.4 of its atom's shortest bond.", "r²SCAN can make the volume of a compound of divalent Eu 5% too small.", "r²SCAN puts europium's filled 4f states too high, so the real gap may be much wider than r²SCAN's."], "caution": "Some of these results are doubtful; see the notes after them.", "structure": {"cell": {"a": 8.096, "b": 11.855, "c": 4.409}, "sites": [["Eu", "4e", 0.25, 0.25, 0], ["Al", "4c", 0, 0, 0], ["B", "4b", 0.25, 0, 0.5], ["B", "8m", 0, 0.1353, 0.463], ["O", "4g", 0, 0.25, 0.3461], ["O", "8m", 0, 0.1282, 0.7781], ["O", "16o", 0.1448, 0.0719, 0.3041]], "relaxed_in": "r²SCAN", "starting_structure": "a guess, made by putting other elements into another crystal's structure, and relaxing or resizing it with learned potentials"}, "values": {"magnetic_order": "ferromagnetic", "kind_of_order_is_decided_in_this_method": false, "net_moment_μB_per_formula_unit": 7.0, "magnetisation_T": 0.77, "site_moments_μB": {"Eu": 6.79}, "list_of_orders": [{"order": "parallel spins", "energy_meV_per_magnetic_atom": 0}, {"order": "spins opposed in none of the Eu–Eu pairs at 4.05 Å, none at 4.41 Å and all at 5.93 Å", "energy_meV_per_magnetic_atom": 0.2}, {"order": "spins opposed in half of the Eu–Eu pairs at 4.05 Å, none at 4.41 Å and half at 5.93 Å", "energy_meV_per_magnetic_atom": 1.4}, {"order": "spins opposed in all of the Eu–Eu pairs at 4.05 Å, none at 4.41 Å and all at 5.93 Å", "energy_meV_per_magnetic_atom": 2.7}]}, "ground_state": {"method": "r²SCAN", "program": "dft", "energy_above_hull_meV_per_atom": 0}, "notes_on_the_results": {"notes": ["By their coarse meshes of k-points, the list's energies can be several meV off.", "The magnetic order is undecided, since the lowest states are too close to rank with confidence. One of them has opposed spins and no net moment, and the values are for another.", "This is the lowest state found from 11 collinear starts. The list's distances and energies, per Eu, are from rougher runs with fewer k-points, on the structure relaxed from parallel spins. With the full k-points, and relaxed only where that promised a gain, the best other state lies 0.2 meV per Eu higher. The gap depends on the order: in r²SCAN and on the same k-points, another state, with opposed spins and no net moment, has a gap that is 0.10 eV wider. In the rougher runs, an opposed order at +3.3 meV per Eu has a gap in r²SCAN that is 0.23 eV wider than parallel spins'. The list leaves out further states, from +2.7 up."]}}